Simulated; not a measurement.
{"formula": "Ba4Hf3TiO12", "space_group": "Amm2", "property": "orbital make-up of the electronic states", "method": {"name": "r²SCAN, with Löwdin's projections of the states", "program": "our DFT code", "known_error": "In our tests on 61 crystals, our DFT code and VASP agreed within 0.05 eV on a centre and 1 point on a share nine times in ten, but another choice of orbitals often changes a share by 10 to 60% of itself, and typically moves a centre by 0.1 eV, or by 0.3 for an early metal's d and 0.7 for a metal's p."}, "notes": ["Our DFT code projects the states on free atoms' orbitals, made orthogonal by Löwdin's method, and our own script averages over energy, so counts and shares are approximate.", "A shell's centre is the mean energy of the middle 80% of its filled states, over all its element's atoms, and its marks are the means around their 10% and 90% points. Its count includes its share of the bonds, so a formally empty shell has one too.", "What a shell has below the lowest energy that is counted, as in the 2s bands of N, O and F, is left out, so its count can be short.", "Energies are from the valence-band top, and states are counted down to −12 eV, or −17 for Ba 5p. A shell may have gaps between its marks, so its centre is a mean and needn't be a level. Weight in a distant band can pull a mark far out, and the centre too.", "The shares of the highest filled and the lowest empty state are means over any states that are degenerate with them. Those within 0.3 eV can differ, since a flatter band nearby can outweigh that state.", "The rest of the states lies in shells that aren't named, such as most elements' outer s, or in no orbital, as between the atoms. Most metals' empty p shells aren't projected on, so their neighbours' counts and shares take in part of that weight.", "The empty d shell of Ba is projected on for the shares, and not for the counts.", "The d shell of Ba is wide enough to take in part of the neighbours' states, so its weight in the filled states can be too high.", "These states are calculated without spin–orbit coupling, which would split Ba 5p and Hf 5d.", "The remaining notes are on the crystal's structure and ground state.", "In a wide-gap oxide of Ti, V, Nb, Ta, Mo or W, the gap in r²SCAN is typically 0 to 15% below the measured edge of absorption, by our tests."], "values": {"filled_shells": {"Ba 5p": {"electrons_per_atom": 5.9, "centre_eV": -10.48, "lower_mark_eV": -10.8, "upper_mark_eV": -9.2}, "Hf 5d": {"electrons_per_atom": 1.8, "centre_eV": -2.8, "lower_mark_eV": -5.1, "upper_mark_eV": -1.6}, "Ti 3d": {"electrons_per_atom": 2.0, "centre_eV": -2.68, "lower_mark_eV": -3.6, "upper_mark_eV": -1.5}, "O 2p": {"electrons_per_atom": 5.1, "centre_eV": -1.8, "lower_mark_eV": -3.5, "upper_mark_eV": -0.5}}, "shares_within_0.3_eV_of_the_valence_band_top_percent": {"O 2p": 97, "Ba 5d": 2, "the rest": 1}, "shares_within_0.3_eV_of_the_conduction_band_bottom_percent": {"Ti 3d": 76, "O 2p": 11, "Hf 5d": 7, "Ba 5d": 5, "the rest": 2}, "shares_of_the_highest_filled_state_percent": {"O 2p": 99, "the rest": 1}, "shares_of_the_lowest_empty_state_percent": {"Ti 3d": 80, "O 2p": 12, "Ba 5d": 5, "Hf 5d": 1, "the rest": 2}}, "structure": {"cell": {"a": 16.438, "b": 5.881, "c": 5.898}, "sites": [["Ba", "4c", 0.1272, 0, 0], ["Ba", "4c", 0.3808, 0, 0.0103], ["Hf", "2a", 0, 0, 0.4995], ["Hf", "4c", 0.2543, 0, 0.501], ["Ti", "2b", 0.5, 0, 0.5349], ["O", "4c", 0.1273, 0, 0.4989], ["O", "4c", 0.3822, 0, 0.4903], ["O", "4d", 0, 0.2501, 0.2495], ["O", "4e", 0.5, 0.2382, 0.7372], ["O", "8f", 0.2539, 0.2497, 0.7497]], "relaxed_in": "r²SCAN", "starting_structure": "a guess, made by putting other elements into another crystal's structure, and relaxing or resizing it with learned potentials"}, "ground_state": {"method": "r²SCAN", "program": "our DFT code", "energy_above_hull_meV_per_atom": 2, "magnetic_order": "none"}, "notes_on_the_results": {"notes": ["The highest energy at which Ba 5p holds most of the states is −10.13 eV, and the next band begins 0.25 eV above that."]}, "run_times": {"this_property": ["Our DFT code, r²SCAN single point with density of states, 2 runs (20 atoms, 108 k-points, 676-point k-mesh for the density of states): 70 to 73 s each on 16 vCPUs (AMD EPYC).", "Of these, the runs added for the analysis of the shells (methods run: r²SCAN) used 19 vCPU-minutes.", "Of these, the runs added for the analysis of the band edges (methods run: r²SCAN) used 19 vCPU-minutes.", "A calculation may also rest on runs that weren't added for it."]}}